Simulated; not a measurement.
{"series": "Wet etching by H₂O₂ with NH₃, as an oxidant, with 3 further water molecules: Ge(GeH₃)–GeH₃, with H or OH on the centre", "what_changes": "the number of OH groups on the centre", "about": "These values are gathered from the members' own records, and the series may have further members that aren't given here. A pair of members is compared in the methods that have both. The methods disagree on it if two put it in opposite orders, each by more than any stated margin, and it's otherwise too close to tell if one is within that margin. Signs are counted likewise. A percentage is null where the mean size is within the margin. Agreement between methods doesn't show that they're right.", "quantities": [{"quantity": "the free-energy barrier at 25 °C, in kJ/mol, as the largest rise from the separate reactants, their complex or an intermediate", "methods_and_checks": ["Each cluster is a free molecule, whose name gives the bond that breaks after a dash, or as atoms 1 and 2 of its SMILES, and one step's rate isn't a film's etch rate. The functionals' values are def2-TZVPD single points by PySCF 2.15.1, in SMD water unless another continuum is named, on B3LYP-D4's structures, which a learned potential proposed, and with B3LYP-D4's vibrations. Any CCSD(T) is Psi4 1.11's DLPNO, with MP2's correction to the basis limit and ωB97M-V's solvation. The separate reactants are the cluster alone, and the etchant with its waters, each at 1 mol/L but for water, which is pure. Every method's barrier is along the path whose top is the lowest found by ωB97M-V, though it may start from a minimum beside that path, and every method's highest free energy is on that same path, which needn't be the lowest by the other methods. These calculations missed their check against measurements. ωB97M-V's barriers are 13 kJ/mol (17%) off on average for molecules in water, and order 49 of 53 clearly different pairs rightly, but its differences are about as far off as the measured ones are large. Against films' etch rates it's 27 kJ/mol (30%) off for Si, Ge and their compounds, and 44 (54%) too low for metals' oxides. It orders only 24 of 35 clear pairs of films rightly, and wrongly makes nitride faster than silica in dilute HF, and Ge slower than Si in H₂O₂.", "In our oxidations by peroxides, ωB97M-V is on average 14 kJ/mol (about 12% of the barrier) above CCSD(T) at 100 highest saddles whose O–O is over 1.7 Å, by up to 49, but on average level with it at 292 shorter ones. So a barrier with a long O–O is probably too high, and its choice between two mechanisms with unlike O–O lengths is unreliable.", "The products' complex is the lowest oxidised form that was found, which may lie further steps beyond the last saddle.", "The etchant's parts start together, and the cost of bringing them together from a dilute bath is left out."], "members": [{"member": "GeH₂(GeH₃)–GeH₃", "note": "Oxidation in one step. Its zero leaves out the coming together of NH₃ and H₂O₂ from a dilute bath, whose free energy is +3 kJ/mol by ωB97M-V at 1 mol/L, from three waters round each.", "ωB97M-V": 148.1, "PBE0-D3(BJ)": 133.4, "r²SCAN-D4": 103.5, "LC-ωPBE-D3(BJ)": 172.6, "ωB97M-V in C-PCM": 151.3}, {"member": "GeH(GeH₃)(OH)–GeH₃", "note": "Oxidation in one step. Its zero leaves out the coming together of NH₃ and H₂O₂ from a dilute bath, whose free energy is +3 kJ/mol by ωB97M-V at 1 mol/L, from three waters round each.", "ωB97M-V": 113.6, "PBE0-D3(BJ)": 99.1, "r²SCAN-D4": 68.7, "LC-ωPBE-D3(BJ)": 135.3, "ωB97M-V in C-PCM": 108.5}], "agreement": {"margin": 4.0, "all methods": {"on_each_member's_sign": {"agree": 2, "disagree": 0}, "on_each_pair's_order": {"agree": 1, "disagree": 0}}, "PBE0-D3(BJ) against ωB97M-V": {"on_each_member's_sign": {"agree": 2, "disagree": 0}, "on_each_pair's_order": {"agree": 1, "disagree": 0}, "mean_difference": -14.6, "mean_absolute_difference_as_percent_of_the_mean_size": 11.2, "mean_absolute_difference_in_changes_between_members_as_percent_of_their_mean_size": 0.6}, "r²SCAN-D4 against ωB97M-V": {"on_each_member's_sign": {"agree": 2, "disagree": 0}, "on_each_pair's_order": {"agree": 1, "disagree": 0}, "mean_difference": -44.7, "mean_absolute_difference_as_percent_of_the_mean_size": 34.2, "mean_absolute_difference_in_changes_between_members_as_percent_of_their_mean_size": 0.9}, "LC-ωPBE-D3(BJ) against ωB97M-V": {"on_each_member's_sign": {"agree": 2, "disagree": 0}, "on_each_pair's_order": {"agree": 1, "disagree": 0}, "mean_difference": 23.1, "mean_absolute_difference_as_percent_of_the_mean_size": 17.7, "mean_absolute_difference_in_changes_between_members_as_percent_of_their_mean_size": 8.1}, "ωB97M-V in C-PCM against ωB97M-V": {"on_each_member's_sign": {"agree": 2, "disagree": 0}, "on_each_pair's_order": {"agree": 1, "disagree": 0}, "mean_difference": -0.95, "mean_absolute_difference_as_percent_of_the_mean_size": 3.2, "mean_absolute_difference_in_changes_between_members_as_percent_of_their_mean_size": 24.1}}}, {"quantity": "the path's highest free energy above the separate reactants at 25 °C, in kJ/mol", "methods_and_checks": ["Each cluster is a free molecule, whose name gives the bond that breaks after a dash, or as atoms 1 and 2 of its SMILES, and one step's rate isn't a film's etch rate. The functionals' values are def2-TZVPD single points by PySCF 2.15.1, in SMD water unless another continuum is named, on B3LYP-D4's structures, which a learned potential proposed, and with B3LYP-D4's vibrations. Any CCSD(T) is Psi4 1.11's DLPNO, with MP2's correction to the basis limit and ωB97M-V's solvation. The separate reactants are the cluster alone, and the etchant with its waters, each at 1 mol/L but for water, which is pure. Every method's barrier is along the path whose top is the lowest found by ωB97M-V, though it may start from a minimum beside that path, and every method's highest free energy is on that same path, which needn't be the lowest by the other methods. These calculations missed their check against measurements. ωB97M-V's barriers are 13 kJ/mol (17%) off on average for molecules in water, and order 49 of 53 clearly different pairs rightly, but its differences are about as far off as the measured ones are large. Against films' etch rates it's 27 kJ/mol (30%) off for Si, Ge and their compounds, and 44 (54%) too low for metals' oxides. It orders only 24 of 35 clear pairs of films rightly, and wrongly makes nitride faster than silica in dilute HF, and Ge slower than Si in H₂O₂.", "In our oxidations by peroxides, ωB97M-V is on average 14 kJ/mol (about 12% of the barrier) above CCSD(T) at 100 highest saddles whose O–O is over 1.7 Å, by up to 49, but on average level with it at 292 shorter ones. So a barrier with a long O–O is probably too high, and its choice between two mechanisms with unlike O–O lengths is unreliable.", "The products' complex is the lowest oxidised form that was found, which may lie further steps beyond the last saddle.", "The etchant's parts start together, and the cost of bringing them together from a dilute bath is left out."], "members": [{"member": "GeH₂(GeH₃)–GeH₃", "ωB97M-V": 148.1, "PBE0-D3(BJ)": 133.4, "r²SCAN-D4": 103.5, "LC-ωPBE-D3(BJ)": 172.6, "ωB97M-V in C-PCM": 151.3}, {"member": "GeH(GeH₃)(OH)–GeH₃", "ωB97M-V": 113.6, "PBE0-D3(BJ)": 99.1, "r²SCAN-D4": 68.7, "LC-ωPBE-D3(BJ)": 135.3, "ωB97M-V in C-PCM": 108.5}], "agreement": {"margin": 4.0, "all methods": {"on_each_member's_sign": {"agree": 2, "disagree": 0}, "on_each_pair's_order": {"agree": 1, "disagree": 0}}, "PBE0-D3(BJ) against ωB97M-V": {"on_each_member's_sign": {"agree": 2, "disagree": 0}, "on_each_pair's_order": {"agree": 1, "disagree": 0}, "mean_difference": -14.6, "mean_absolute_difference_as_percent_of_the_mean_size": 11.2, "mean_absolute_difference_in_changes_between_members_as_percent_of_their_mean_size": 0.6}, "r²SCAN-D4 against ωB97M-V": {"on_each_member's_sign": {"agree": 2, "disagree": 0}, "on_each_pair's_order": {"agree": 1, "disagree": 0}, "mean_difference": -44.7, "mean_absolute_difference_as_percent_of_the_mean_size": 34.2, "mean_absolute_difference_in_changes_between_members_as_percent_of_their_mean_size": 0.9}, "LC-ωPBE-D3(BJ) against ωB97M-V": {"on_each_member's_sign": {"agree": 2, "disagree": 0}, "on_each_pair's_order": {"agree": 1, "disagree": 0}, "mean_difference": 23.1, "mean_absolute_difference_as_percent_of_the_mean_size": 17.7, "mean_absolute_difference_in_changes_between_members_as_percent_of_their_mean_size": 8.1}, "ωB97M-V in C-PCM against ωB97M-V": {"on_each_member's_sign": {"agree": 2, "disagree": 0}, "on_each_pair's_order": {"agree": 1, "disagree": 0}, "mean_difference": -0.95, "mean_absolute_difference_as_percent_of_the_mean_size": 3.2, "mean_absolute_difference_in_changes_between_members_as_percent_of_their_mean_size": 24.1}}}]}